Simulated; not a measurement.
{"formula": "Sc3Co2Ag", "space_group": "P4/mmm", "property": "orbital make-up of the electronic states", "method": {"name": "r²SCAN, with Löwdin's projections of the states", "program": "our DFT code", "known_error": "In our tests on 61 crystals, our DFT code and VASP agreed within 0.05 eV on a centre and 1 point on a share nine times in ten, but another choice of orbitals often changes a share by 10 to 60% of itself, and typically moves a centre by 0.1 eV, or by 0.3 for an early metal's d and 0.7 for a metal's p."}, "notes": ["Our DFT code projects the states on free atoms' orbitals, made orthogonal by Löwdin's method, and our own script averages over energy, so counts and shares are approximate.", "A shell's centre is the mean energy of the middle 80% of its filled states, over all its element's atoms, and its marks are the means around their 10% and 90% points. Its count includes its share of the bonds, so a formally empty shell has one too.", "Energies are from the Fermi level, and states are counted down to −12 eV, or −17 for Sc 3d. A shell may have gaps between its marks, so its centre is a mean and needn't be a level. Weight in a distant band can pull a mark far out, and the centre too.", "Densities of states are of both spins, and are converged to about 5%, except beside narrow peaks and in dips. Those at the Fermi level are averaged over about 0.1 eV, so beside a steep edge they take in its tail.", "The rest of the states lies in shells that aren't named, such as most elements' outer s, or in no orbital, as between the atoms. Most metals' empty p shells aren't projected on, so their neighbours' counts and shares take in part of that weight.", "The d shell of Sc is wide enough to take in part of the neighbours' states, so its weight in the filled states and at the Fermi level can be too high.", "The remaining notes are on the crystal's structure and ground state.", "r²SCAN can give a metal moments that are too large, or that the real one lacks, and can choose the wrong order."], "structure": {"cell": {"a": 3.175, "c": 10.149}, "sites": [["Sc", "1a", 0, 0, 0], ["Sc", "2g", 0, 0, 0.3048], ["Co", "2h", 0.5, 0.5, 0.1587], ["Ag", "1d", 0.5, 0.5, 0.5]], "relaxed_in": "r²SCAN", "starting_structure": "a guess, made by putting other elements into another crystal's structure, and relaxing or resizing it with learned potentials"}, "values": {"filled_shells": {"Sc 3d": {"electrons_per_atom": 2.0, "centre_eV": -1.74, "lower_mark_eV": -3.9, "upper_mark_eV": -0.5}, "Co 3d": {"electrons_per_atom": 7.9, "centre_eV": -1.91, "lower_mark_eV": -3.0, "upper_mark_eV": -0.9}, "Ag 4d": {"electrons_per_atom": 9.8, "centre_eV": -5.29, "lower_mark_eV": -5.8, "upper_mark_eV": -4.5}}, "states_at_the_fermi_level_per_eV_per_atom": 0.41, "mean_states_per_eV_per_atom_in_ranges_from_the_fermi_level": {"−1.5 to 0 eV": 0.99, "−0.3 to 0 eV": 0.41, "0 to 0.3 eV": 0.45, "0 to 1.5 eV": 0.68}, "shares_at_the_fermi_level_percent": {"Sc 3d": 51, "Co 3d": 12, "Ag 4d": 2, "the rest": 35}, "states_at_the_fermi_level_per_eV_per_atom_of_its_element": {"Sc 3d": 0.42, "Co 3d": 0.15, "Ag 4d": 0.045}}, "ground_state": {"method": "r²SCAN", "program": "our DFT code", "energy_above_hull_meV_per_atom": 0, "magnetic_order": "antiferromagnetic"}, "notes_on_the_results": {"notes": ["Within 1.5 eV of the Fermi level the density of states, per eV and atom and averaged over about 0.1 eV, is highest (1.82) at −0.95 eV. It stays above half of that from −2.63 to −0.73 eV, which reaches beyond those 1.5 eV. Within 1.5 eV of the Fermi level it is lowest (0.40) at −0.20 eV."]}, "run_times": {"this_property": ["Our DFT code, r²SCAN single point with density of states (12 atoms, 363 k-points, 1,764-point k-mesh for the density of states, spin-polarised): 46 s on 16 vCPUs (AMD EPYC)."]}}